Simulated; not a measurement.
{"material": "Fm-3m CoSi₂(110) on Pnma CaMnO₃(001)", "family": "metals on semiconductors and insulators", "design": {"substrate": "CaMnO3", "film": "CoSi2", "fit": 1}, "method": "One abrupt interface between two stoichiometric slabs in vacuum, at 0 K, with the film strained to the substrate. Indices are on the axes of each space group's standard setting. Each crystal was relaxed beforehand in r²SCAN+rVV10 in VASP. The learned potential PET-MAD ranked its faces and endings, and with D3 chose the arrangement, and but for magnetic metals and some other magnets set the film's thinning and inner displacements and each slab's far face, which DFT holds as they are. r²SCAN+rVV10 in our DFT code (PAW, 480 eV, dipole correction) relaxed up to 6 Å on each side of the interface, and the same atoms of each slab alone, for up to three pairs of endings. The values are those of the pair with the highest work of separation less the cost of its two cuts, which is the potential's less what the bare slabs gain in DFT. Band edges are those of the unstrained bulk crystals in HSE06, plus any spin–orbit shift from r²SCAN in VASP, lined up by the atoms' potentials in each slab's middle, and followed to the interface along any field there.", "check_against_measurements": {"summary": "The barriers were compared with published measurements on 249 pairs, whatever face was measured and with a pair's two barriers related by its measured gap, and were 0.45 eV off for electrons and 0.53 for holes (root mean square), with the largest misses on wide gaps. Their differences between two substrates under one metal beat predicting none, though for electrons only narrowly without the gaps of over 5 eV, but those between two metals on one substrate didn't: they were 0.44 eV off against 0.38, though 70% of those measured at 0.2 eV or more had the right sign. The works were compared with those of 62 pairs, mostly from liquid drops on ceramics or glass and then raised by 28% (the median by which the solid metals' calculated surface energies exceed their liquids' measured surface tensions), and were 0.76 J/m² too high on average, most of all on nitrides, SiC and diamond, and their differences were worse than predicting none (1.04 against 0.54 J/m²). The dipole is unchecked. Where two metals' barriers were calculated to differ by 0.65 eV or more, the measured difference was typically a third of that, so a ranking of metals is the calculation's, and may not hold in real contacts. The 25 electron barriers that were calculated at 0.6 eV or less, with 1.5 eV or more for holes, were 0.5 eV too low on average. About a fifth of the library was added after this comparison: most of its magnets, ordered alloys and semimetals, every crystal of over 24 atoms, and those with Pr, Nd or a noble gas. Eleven electron barriers with those metals, seven of them Cr's, were then 0.77 eV off, or 0.43 without Cr on BN, which was 2.2 eV too low. Three more were stopped unfinished.", "properties": {"electron barrier": {"bar": "missed, with an error in a change of substrate of 0.63 eV, against a bar of 0.40 and 1.31 for predicting no change", "least_change_taken_as_resolved": "0.65 eV"}, "hole barrier": {"bar": "missed, with an error in a change of substrate of 0.80 eV, against a bar of 0.40 and 1.71 for predicting no change", "least_change_taken_as_resolved": "0.8 eV"}}, "failed": {"a barrier's change between two metals on one substrate": "an error of 0.44 eV, against a bar of 0.40 and 0.38 for predicting no change", "work of separation": "an error in a change of 1.04 J/m², against a bar of 0.45 and 0.54 for predicting no change"}}, "known_limit": "Against measurements of liquid metals on crystals with a gap, this method's works of separation did worse than predicting no change. They are those of ideal, clean faces, and can be many times the measured ones, above all on diamond, SiC and nitrides.", "warnings": ["Real CaMnO₃ has another antiferromagnetic order than this one.", "HSE06 can miss a magnet's gap by over 1 eV. It makes those of iron(III)'s and chromium(III)'s oxides too wide, and those of manganese(II)'s compounds too narrow.", "Nothing tests how far the two crystals would react in time, or whether this interface could be grown. Other faces, endings or oxygen contents can give very different values."], "caution": "Some of these results are doubtful; see the notes after them.", "substrate": {"formula": "CaMnO3", "space_group": "Pnma", "lattice_lengths_A": [5.281, 7.41, 5.243], "face": "(001)", "cells_in_the_ending": 1, "outer_planes_before_relaxing": "O₂, O at 0.7 Å, Ca₂Mn₂ at 1.1 Å, O at 1.5 Å", "on_the_relaxed_bare_face": "each element's outermost atom lies at a depth of 0.0 Å for O, 0.8 Å for Ca and 1.0 Å for Mn", "space_group_note": "The group is that without the spins. The cell was relaxed in a magnetic order of lower symmetry.", "hse06_gap_eV": 1.91, "r2scan_rvv10_gap_without_spin_orbit_coupling_eV": 1.12, "spin_orbit_coupling_included": false, "bare_ionisation_energy_eV": 7.36, "bare_electron_affinity_eV": 5.45}, "film": {"formula": "CoSi2", "space_group": "Fm-3m", "lattice_lengths_A": [5.308, 5.308, 5.308], "face": "(110)", "cells_in_the_ending": 1, "outer_planes_before_relaxing": "CoSi₂, CoSi₂ at 1.9 Å", "on_the_relaxed_bare_face": "each element's outermost atom lies at a depth of 0.0 Å for Co and 0.1 Å for Si", "note": "The lattice lengths are the unstrained crystal's, and the bare levels the strained film's.", "bare_work_function_eV": 5.01}, "fit": "2 cells of CoSi₂(110) on 1 of CaMnO₃(001), with [001] along [100], in 39.1 Å² and 132 atoms; the film is strained by −0.5% and −1.3% in the plane and +0.8% along its normal", "values": {"electron_barrier_eV": -0.31, "hole_barrier_eV": 2.22, "work_of_separation_J_per_m2": 3.24, "shortest_distance_across_A": 1.74, "interface_dipole_eV": -0.14}, "standard_errors": {"electron_barrier_eV": 0.31, "hole_barrier_eV": 0.31, "interface_dipole_eV": 0.31}, "definitions": {"electron_barrier_eV": "The substrate's conduction edge less the Fermi level.", "hole_barrier_eV": "The Fermi level less the substrate's valence edge.", "work_of_separation_J_per_m2": "The energy to part the interface into two relaxed slabs, with the film still strained.", "shortest_distance_across_A": "The shortest distance between an atom of the substrate and one of the film.", "interface_dipole_eV": "How far joining raises the film's levels against the substrate's, from where a common vacuum level puts them.", "standard_errors": "Rough allowances for tied endings, a field in a slab, charge in r²SCAN's bands or a semimetal's gap on the k-mesh. They aren't statistical, and leave out the method's own error."}, "search": ["the learned potential PET-MAD, with D3's dispersion, relaxed 32 placings, and has a work of separation of 2.20 J/m² for this one", "CaMnO₃ ends, before relaxing and in one cell of its face, in O₂, O at 0.7 Å, Ca₂Mn₂ at 1.1 Å, O at 1.5 Å", "CoSi₂ ends, before relaxing and in one cell of its face, in CoSi₂, CoSi₂ at 1.9 Å", "the potential has no spin, and was given Ge in place of Mn"], "other_endings": [], "bonding": "shortest distance across 1.74 Å (Si–O, the film's atom first); contacts within 1.17 times their covalent radii and 0.7 Å of both atoms' shortest: Si–O 10.2 per nm² at 1.74–1.77 Å, Co–O 5.1 per nm² at 1.97–2.05 Å", "magnetism": ["bulk CaMnO₃ is antiferromagnetic, with 2.7 µB on Mn, which came lowest from 4 collinear starts in VASP's r²SCAN before it was relaxed, by 2 meV for each magnetic atom; longer and non-collinear orders weren't tried, and the real crystal's may differ", "in our DFT code's spheres, which differ from VASP's, its magnetic atoms nearest the interface have 3.2 µB on Mn, against 2.2 µB on Mn at the bare face; inside the slab they have 2.4 to 2.5 µB on Mn", "CaMnO₃'s cells are counted as magnetic ones, and its slab's moments needn't cancel", "with spins started as in the bulk, the joined cell has 0.0 µB, and its parts 0.0"], "moments_of_the_structures_atoms_bohr_magnetons": [-0.08, 0.08, -0.0, -0.0, 2.29, -2.29, 0.0, -0.0, -0.04, 0.04, -0.03, 0.03, 0.0, 0.0, 2.45, -2.45, 0.0, 0.0, -0.04, 0.04, -0.05, 0.05, -0.0, -0.0, 2.44, -2.44, 0.0, -0.0, -0.05, 0.05, -0.04, 0.04, -0.0, 0.0, 2.44, -2.44, 0.0, -0.0, -0.04, 0.04, -0.05, 0.05, -0.0, -0.0, 2.44, -2.44, 0.0, -0.0, -0.05, 0.05, -0.05, 0.05, -0.0, 0.0, 2.45, -2.45, 0.0, 0.0, -0.05, 0.05, -0.05, 0.05, 0.0, -0.0, 2.49, -2.49, 0.0, -0.0, -0.06, 0.06, -0.05, 0.05, 0.0, 0.0, 2.61, -2.61, 0.0, 0.0, -0.04, 0.04, -0.06, 0.06, -0.0, 0.0, 3.16, -3.2, 0.0, 0.01, -0.01, 0.01, -0.0, -0.0, -0.0, -0.01, -0.0, -0.0, -0.0, -0.0, -0.0, 0.01, -0.0, -0.0, 0.0, 0.0, 0.0, -0.02, 0.0, 0.0, -0.01, 0.0, 0.0, 0.0, 0.0, 0.0, 0.0, 0.0, 0.0, 0.0, 0.0, 0.0, -0.01, 0.0, 0.0, -0.0, -0.0, -0.0, 0.02, -0.0, -0.0, 0.01, -0.0, -0.0], "structure": {"cell_A": [[5.281, 0.0, 0.0], [0.0, 7.41, 0.0], [0.0, 0.0, 50.4]], "symbols": "O O O Ca Mn Mn Ca O O O O O O Ca Mn Mn Ca O O O O O O Ca Mn Mn Ca O O O O O O Ca Mn Mn Ca O O O O O O Ca Mn Mn Ca O O O O O O Ca Mn Mn Ca O O O O O O Ca Mn Mn Ca O O O O O O Ca Mn Mn Ca O O O O O O Ca Mn Mn Ca O O O Co Si Si Co Si Si Co Si Si Co Si Si Co Si Si Co Si Si Co Si Si Co Si Si Co Si Si Co Si Si Co Si Si Co Si Si Co Si Si Co Si Si", "substrate_atoms": 90, "positions_from_the_learned_potential_A": [[1.49, 3.61, 7.24], [1.49, 0.1, 7.24], [5.05, 5.56, 7.78], [2.66, 1.85, 8.1], [0.13, 7.35, 8.33], [0.13, 3.76, 8.33], [2.62, 5.56, 7.81], [5.01, 1.85, 8.42], [3.71, 3.95, 9.24], [3.71, 7.16, 9.24], [1.04, 3.95, 9.88], [1.04, 7.16, 9.88], [2.52, 1.85, 10.46], [5.03, 5.56, 10.87], [2.63, 7.4, 10.84], [2.63, 3.71, 10.84], [0.15, 1.85, 10.87], [2.72, 5.56, 11.22], [4.14, 3.44, 11.96], [4.14, 0.27, 11.96], [1.52, 3.45, 12.39], [1.52, 0.26, 12.39], [0.05, 5.56, 13.13], [2.85, 1.85, 13.45], [0.0, 0.0, 13.48], [0.0, 3.7, 13.48], [2.43, 5.56, 13.52], [5.23, 1.85, 13.84], [3.75, 3.97, 14.58], [3.75, 7.15, 14.58], [1.11, 3.97, 15.01], [1.11, 7.15, 15.01], [2.59, 1.85, 15.75], [5.07, 5.56, 16.07], [2.64, 0.0, 16.11], [2.64, 3.7, 16.11], [0.21, 1.85, 16.14], [2.69, 5.56, 16.46], [4.17, 3.44, 17.2], [4.17, 0.26, 17.2], [1.53, 3.44, 17.63], [1.53, 0.26, 17.63], [0.05, 5.56, 18.38], [2.85, 1.85, 18.69], [0.0, 0.0, 18.73], [0.0, 3.7, 18.73], [2.43, 5.56, 18.77], [5.23, 1.85, 19.08], [3.75, 3.97, 19.83], [3.75, 7.15, 19.83], [1.11, 3.97, 20.25], [1.11, 7.15, 20.25], [2.59, 1.85, 21.0], [5.07, 5.56, 21.31], [2.64, 0.0, 21.35], [2.64, 3.7, 21.35], [0.21, 1.85, 21.39], [2.69, 5.56, 21.7], [4.17, 3.44, 22.45], [4.17, 0.26, 22.45], [1.53, 3.44, 22.87], [1.53, 0.26, 22.87], [0.05, 5.56, 23.62], [2.85, 1.85, 23.93], [0.0, 0.0, 23.97], [0.0, 3.7, 23.97], [2.43, 5.56, 24.01], [5.23, 1.85, 24.32], [3.76, 3.96, 25.11], [3.82, 7.16, 25.19], [1.13, 3.96, 25.48], [1.14, 7.14, 25.52], [2.57, 1.82, 26.27], [5.07, 5.54, 26.46], [2.62, 0.0, 26.65], [2.61, 3.7, 26.59], [0.13, 1.76, 26.62], [2.73, 5.57, 27.03], [4.12, 3.35, 27.69], [4.04, 0.28, 28.02], [1.48, 3.42, 28.06], [1.46, 0.32, 28.2], [0.2, 5.5, 28.69], [2.75, 2.03, 29.26], [0.04, 7.28, 29.36], [5.22, 3.77, 29.06], [2.56, 5.85, 29.32], [0.12, 2.17, 29.87], [3.72, 4.11, 30.21], [2.87, 0.52, 30.91], [0.21, 2.56, 43.16], [1.53, 4.41, 43.09], [4.17, 4.41, 43.1], [2.85, 4.41, 41.24], [4.19, 2.56, 41.3], [1.51, 2.56, 41.3], [0.21, 2.56, 39.41], [1.54, 4.41, 39.37], [4.16, 4.41, 39.37], [2.85, 4.41, 37.51], [4.19, 2.56, 37.51], [1.52, 2.56, 37.51], [0.21, 2.59, 35.62], [1.57, 4.41, 35.61], [4.14, 4.41, 35.61], [2.85, 4.42, 33.65], [4.21, 2.57, 33.71], [1.52, 2.56, 33.74], [0.28, 2.46, 31.84], [1.37, 4.43, 31.96], [4.2, 4.4, 31.84], [0.21, 6.26, 43.16], [1.53, 0.71, 43.09], [4.17, 0.71, 43.1], [2.85, 0.71, 41.24], [4.19, 6.26, 41.3], [1.51, 6.26, 41.3], [0.21, 6.26, 39.41], [1.54, 0.71, 39.37], [4.16, 0.71, 39.37], [2.85, 0.71, 37.51], [4.19, 6.27, 37.51], [1.52, 6.26, 37.51], [0.22, 6.23, 35.6], [1.51, 0.71, 35.68], [4.21, 0.71, 35.68], [2.86, 0.71, 33.89], [4.2, 6.26, 33.72], [1.51, 6.26, 33.73], [0.22, 6.35, 31.75], [1.57, 0.67, 32.06], [4.16, 0.68, 32.07]], "relaxed_positions_A": [[1.49, 3.61, 7.24], [1.49, 0.1, 7.24], [5.05, 5.56, 7.78], [2.66, 1.85, 8.1], [0.13, 7.35, 8.33], [0.13, 3.76, 8.33], [2.62, 5.56, 7.81], [5.01, 1.85, 8.42], [3.71, 3.95, 9.24], [3.71, 7.16, 9.24], [1.04, 3.95, 9.88], [1.04, 7.16, 9.88], [2.52, 1.85, 10.46], [5.03, 5.56, 10.87], [2.63, 7.4, 10.84], [2.63, 3.71, 10.84], [0.15, 1.85, 10.87], [2.72, 5.56, 11.22], [4.14, 3.44, 11.96], [4.14, 0.27, 11.96], [1.52, 3.45, 12.39], [1.52, 0.26, 12.39], [0.05, 5.56, 13.13], [2.85, 1.85, 13.45], [0.0, 0.0, 13.48], [0.0, 3.7, 13.48], [2.43, 5.56, 13.52], [5.23, 1.85, 13.84], [3.75, 3.97, 14.58], [3.75, 7.15, 14.58], [1.11, 3.97, 15.01], [1.11, 7.15, 15.01], [2.59, 1.85, 15.75], [5.07, 5.56, 16.07], [2.64, 0.0, 16.11], [2.64, 3.7, 16.11], [0.21, 1.85, 16.14], [2.69, 5.56, 16.46], [4.17, 3.44, 17.2], [4.17, 0.26, 17.2], [1.53, 3.44, 17.63], [1.53, 0.26, 17.63], [0.05, 5.56, 18.38], [2.85, 1.85, 18.69], [0.0, 0.0, 18.73], [0.0, 3.7, 18.73], [2.43, 5.56, 18.77], [5.23, 1.85, 19.08], [3.75, 3.97, 19.83], [3.75, 7.15, 19.83], [1.11, 3.97, 20.25], [1.11, 7.15, 20.25], [2.59, 1.85, 21.0], [5.07, 5.56, 21.31], [2.64, 0.0, 21.35], [2.64, 3.7, 21.35], [0.21, 1.85, 21.39], [2.69, 5.56, 21.7], [4.17, 3.44, 22.45], [4.17, 0.26, 22.45], [1.53, 3.44, 22.87], [1.53, 0.26, 22.87], [0.05, 5.56, 23.62], [2.85, 1.85, 23.93], [0.0, 0.0, 23.97], [0.0, 3.7, 23.97], [2.43, 5.56, 24.01], [5.23, 1.85, 24.32], [3.76, 3.94, 25.07], [3.76, 7.18, 25.07], [1.09, 3.91, 25.51], [1.08, 7.2, 25.51], [2.63, 1.86, 26.4], [5.11, 5.56, 26.52], [2.65, -0.01, 26.59], [2.65, 3.72, 26.59], [0.14, 1.85, 26.6], [2.69, 5.56, 26.83], [4.12, 3.6, 27.82], [4.12, 0.11, 27.82], [1.55, 3.6, 28.16], [1.55, 0.13, 28.16], [-0.03, 5.57, 29.53], [2.84, 1.87, 28.96], [0.07, 7.42, 29.35], [5.35, 3.69, 29.36], [2.7, 5.58, 29.05], [-0.09, 1.85, 29.66], [3.01, 3.75, 30.64], [3.01, 0.07, 30.64], [0.26, 1.92, 43.03], [1.58, 3.77, 42.96], [4.22, 3.77, 42.96], [2.9, 3.77, 41.1], [4.25, 1.92, 41.16], [1.56, 1.92, 41.17], [0.26, 1.92, 39.28], [1.6, 3.77, 39.23], [4.21, 3.77, 39.24], [2.91, 3.77, 37.37], [4.24, 1.92, 37.37], [1.57, 1.92, 37.37], [0.26, 1.92, 35.46], [1.58, 3.77, 35.51], [4.22, 3.77, 35.5], [2.89, 3.77, 33.65], [4.25, 1.92, 33.59], [1.54, 1.92, 33.56], [0.26, 1.92, 31.6], [1.65, 3.77, 31.77], [4.21, 3.78, 31.89], [0.26, 5.62, 43.03], [1.58, 0.07, 42.96], [4.22, 0.07, 42.96], [2.9, 0.06, 41.1], [4.25, 5.62, 41.16], [1.56, 5.62, 41.17], [0.26, 5.62, 39.28], [1.6, 0.06, 39.23], [4.21, 0.06, 39.24], [2.91, 0.07, 37.37], [4.24, 5.62, 37.37], [1.57, 5.62, 37.37], [0.26, 5.62, 35.45], [1.58, 0.07, 35.51], [4.22, 0.07, 35.5], [2.89, 0.06, 33.65], [4.25, 5.62, 33.58], [1.54, 5.62, 33.54], [0.27, 5.62, 31.56], [1.65, 0.06, 31.77], [4.21, 0.05, 31.89]], "largest_force_eV_per_A": 0.079}, "notes_on_the_results": {"warnings": ["The Fermi level has reached r²SCAN's own conduction band, whose carriers hold it back, so the barriers are less sure. The edges are read just behind the relaxed atoms.", "A negative barrier's size isn't reliable, since the edges were corrected after the charge had settled, and the k-mesh misses the band's extremum. It means that there is little or no barrier, and that the other is about the gap.", "The crystals have begun to react or mix, and the values include that. These atoms have lost at least half of their shortest bonds to their own crystal, and are bonded to the other: 2 O of CaMnO₃ (from Mn to Si)."]}, "run_times": ["structure search with the learned potential PET-MAD and D3 (132 atoms): 488 s on 16 vCPUs (AMD EPYC).", "r²SCAN+rVV10 potentials and edges of a bulk crystal in our DFT code (20 atoms): 11 s on 16 vCPUs (AMD EPYC).", "HSE06 band edges of a bulk crystal in our DFT code (20 atoms): 27 s on 16 vCPUs (AMD EPYC).", "r²SCAN+rVV10 relaxation of a slab in our DFT code, 5 runs (42 to 132 atoms): 39 to 3,382 s each on 16 vCPUs (AMD EPYC).", "r²SCAN+rVV10 single point of a slab in our DFT code (132 atoms): 263 s on 60 vCPUs (Intel Xeon).", "r²SCAN+rVV10 single point of a slab in our DFT code, 2 runs (42 to 90 atoms): 32 to 240 s each on 16 vCPUs (AMD EPYC)."]}